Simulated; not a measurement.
{"formula": "Ca2GdSbO6", "space_group": "Pc", "property": "magnetic ordering temperature, exchange couplings and magnons", "method": {"name": "r²SCAN fit to collinear orders' energies, with a classical Monte Carlo", "program": "The DFT code and UppASD 6.0.2", "known_error": "Our tests had too few crystals with such spins to give its error."}, "notes": ["These values belong to the calculated collinear order, which may well not be the real one, and another order would have others.", "The couplings are from the energies of collinear orders, with the relaxed crystal held. 17 runs were made, in cells of up to 40 atoms. The k-meshes have 16 to 36 points.", "The Curie–Weiss temperature is much rougher than an ordering temperature, and can have the wrong sign where couplings compete.", "A coupling's neighbours are the number of such pairs that an atom of its first site has, on average.", "With the same couplings, quantum spins S would have mean-field and Curie–Weiss temperatures (S + 1)/S times as large as these classical ones.", "The model leaves out the spins' dipolar energy, which matters where they order at a few kelvin.", "The values leave out spin–orbit coupling.", "The remaining notes are on the crystal's structure and ground state.", "The gap in r²SCAN is typically 20 to 30% too narrow, by our tests.", "r²SCAN can choose the wrong magnetic order, or give one to a crystal that really has none."], "caution": "The crystal's structure or ground state is in some doubt; see the notes after the results.", "values": {"curie_temperature_K": 0.2, "mean_field_temperature_K": 0.27, "curie_weiss_temperature_K": 0.27, "model_keeps_the_order": true, "magnon_bandwidth_meV": 0.039, "spin_wave_stiffness_meV_Å2": 0.093, "exchange_stiffness_pJ_per_m": 0.0, "mean_spins_with_what_they_induce_μB": {"Gd": 7.0}, "chief_couplings": [{"pair": "Gd–Gd", "distance_Å": 5.36, "neighbours": 2, "J_meV": 0.0}, {"pair": "Gd–Gd", "distance_Å": 5.39, "neighbours": 2, "J_meV": 0.0}, {"pair": "Gd–Gd", "distance_Å": 5.57, "neighbours": 2, "J_meV": 0.01}, {"pair": "Gd–Gd", "distance_Å": 5.85, "neighbours": 2, "J_meV": 0.01}, {"pair": "Gd–Gd", "distance_Å": 6.11, "neighbours": 2, "J_meV": 0.01}, {"pair": "Gd–Gd", "distance_Å": 6.13, "neighbours": 2, "J_meV": 0.0}]}, "structure": {"cell": {"a": 5.568, "b": 5.854, "c": 9.786, "beta": 124.31}, "sites": [["Ca", "2a", 0, 0.1971, 0], ["Ca", "2a", 0.2308, 0.2448, 0.7473], ["Gd", "2a", 0.456, 0.3124, 0.4918], ["Sb", "2a", 0.7317, 0.2469, 0.2474], ["O", "2a", 0.0832, 0.0746, 0.3067], ["O", "2a", 0.3923, 0.4308, 0.1951], ["O", "2a", 0.4976, 0.0413, 0.674], ["O", "2a", 0.6207, 0.3114, 0.0187], ["O", "2a", 0.8273, 0.1899, 0.4752], ["O", "2a", 0.9871, 0.4754, 0.8236]], "relaxed_in": "r²SCAN", "starting_structure": "a guess, made by putting other elements into another crystal's structure, and relaxing or resizing it with learned potentials"}, "ground_state": {"method": "r²SCAN", "program": "dft", "energy_above_hull_meV_per_atom": 0, "magnetic_order": "ferromagnetic", "kind_of_order_is_decided_in_this_method": false}, "notes_on_the_results": {"notes": ["They are fitted to E = −Σ J e·e over pairs of unit vectors, so a positive J favours parallel spins. There are 7 couplings, out to 8.1 Å, which take in those of longer bonds. Of the couplings, 1 is too small to tell from none, and taken as none. The fit has no separate term for 2 bonds within that reach, the shortest at 8.08 Å, so their couplings are either missing or taken in by others. The fit misses the energies by 0.00 meV per spin, where those energies span 0.07 meV per spin.", "All of one atom's couplings add up to: Gd +0.07 meV.", "In the model this order is stable against every small turn, so no spiral, canting or other order lies lower.", "The magnons are from linear spin-wave theory without anisotropy. Their stiffness is the geometric mean of three principal values that run from 0.05 to 0.16 meV Å².", "The remaining notes are on the crystal's structure and ground state.", "The magnetic order is undecided, since the lowest states are too close to rank with confidence.", "The gap depends on the order: in r²SCAN and on the same k-points, another state, with opposed spins and no net moment, has a gap that is 0.06 eV wider."]}, "run_times": {"this_property": ["r²SCAN single point, 16 runs (spin-polarised): from 9 s to 43 s (both of those: 40 atoms, 16 k-points) on 16 vCPUs, summing to 5.5 min.", "r²SCAN single point (20 atoms, 36 k-points, spin-polarised): 43 s on 4 vCPUs (Intel Xeon).", "UppASD, classical Heisenberg Monte Carlo temperature scan with the model's ground state and spin waves (2 spins and 12 couplings per cell, supercells of some thousands of spins): 14 s on 16 vCPUs (Intel Xeon).", "Together these used 95 vCPU-minutes."]}}